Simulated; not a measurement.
{"property": "local vibrational modes of a defect", "host": "wurtzite GaN", "formula": "GaN", "defect": "Sn on a site of Ga paired with an interstitial N", "symbol": "Sn_Ga–N_i", "charge": "0", "space_group_of_the_host": "P6_3mc", "series": ["Local modes of an interstitial N paired with another defect, in wurtzite GaN", "Local modes of Sn_Ga–N_i in wurtzite GaN, by charge", "Local modes of Sn_Ga–N_i(0) across hosts"], "method": "Every value is calculated by DFT, and not measured, in the plane-wave PAW program VASP 6.6.1, and is in the meta-GGA r²SCAN unless it's under another method's name. The cell has 72 sites, on the lattice of r²SCAN in our DFT code, with one mean-value k-point, a cutoff of 500 eV and the PAW files Ga_d_GW, N_GW_new and Sn_d. Each run began with a rough one in PBEsol. The form and spin that it starts from were the lowest at this charge in HSE06, in a search of many sites, shapes and spins in our DFT code, on an earlier build, and in further relaxations that bettered it, in which this charge is stable for some Fermi levels. That leaves out states whose carrier spreads into the host's bands. Such a search misses a lower form in about 4% of cases. r²SCAN relaxed that start, and moved the light atom (N#1) by ±0.02 Å along three axes. The other force constants began as the perfect supercell's in r²SCAN, with guessed springs for new bonds. Those that a local mode needs were then calculated, by further moves along it, until at least 95% of it lay along calculated moves. That analysis is by our own code. To compare methods, the screened hybrid HSE06 and the GGAs PBEsol and RPBE were each set to relax the defect in that cell, and to move it there along the highest of those modes, up to three (only the highest of a degenerate set), allowing for a small change in their shape. All keep that one lattice. Each method's own would change its values. There is no dispersion term, spin–orbit coupling, temperature or zero-point expansion of the lattice.", "lab_check": "For modes of heavier atoms, r²SCAN passed a check against 45 measured lines in semiconductors, with none in an oxide. It found no mode for one. Its harmonic values of the rest were 2.0% off on average and 9% at worst, and its changes between defects in one host were 8% off, with the right sign in 269 of the 270 that were over 3%. HSE06 was about 2% off, and PBEsol and RPBE 3 to 4% too low. Over both H and heavier atoms, 45 isotope shifts were 4.6% off. Most of the measured lines were read in abstracts, reviews and tables, and no mode in a gap of the host's bands was among them.", "known_error": "In 95 defects in oxides, nitrides and other crystals with wide gaps, a cell of about twice this size changed local modes by 0.5% on average and 2.6% at most, but for one that relaxed otherwise. A 2×2×2 k-mesh changed those of about 120 defects by 0.2% on average and 3% at most. Harder PAW files at 950 eV changed 115 defects' modes by 0.5% on average and 7% at most. Moving every atom changed three defects' by at most 0.2%. A mode near a band's edge can count as local in one cell and not in another, and one can be missed if it's weakly localised, above all in a gap, or if it lies mostly on a displaced neighbour. Under 1,000 cm⁻¹ HSE06's values, which come from its forces, are now and then rough. ", "definitions": "A local mode here lies outside the perfect crystal's phonon bands (over 1% above their top, or in a gap and 2.5% clear of them), and has at least 30% of its kinetic energy on the light atoms and their neighbours. The defect's other atoms may have modes of their own, which are given apart, and only where they were calculated and lie over 2% above the bands. The point group is that of the atoms within about 3 Å of the defect, to 0.05 Å. Modes that it makes degenerate are given as one, at their mean, since the cell's shape and its k-points can split them, and can lower the point group too. Wavenumbers are harmonic unless they're called anharmonic, and are for each element's commonest isotope. Whether a mode shows in infrared absorption or Raman scattering isn't calculated. A light atom's force constants and own wavenumbers are with every other atom held, along its three principal axes, and aren't lines of a spectrum. Its quartiles are those of the wavenumbers among which its kinetic energy along that axis is shared once all atoms move. Inside the host's bands these are rough, since they rest mostly on the perfect crystal's force constants, and are no sharp lines. A small v is a vacancy.", "structure_in_r²SCAN": {"shape": "One Sn lies 0.30 Å from a 4-fold site of Ga, with 5 N at 2.08 to 2.24 Å. One N lies 0.87 Å from a 4-fold site of N, with 1 N at 1.45 Å, 2 Ga at 1.86 to 1.88 Å and 1 Sn at 2.24 Å. Those two atoms are 2.24 Å apart. Of the host's other atoms, these have drawn apart: Ga–N from 1.95 to 2.70 Å.", "atoms_Å": {"N#1": "0.000 0.000 0.000", "N#2": "-0.928 -0.383 -1.048", "Ga#3": "1.435 -1.186 -0.018", "Ga#4": "-0.333 1.847 -0.022", "Sn#5": "-0.386 -0.200 2.197", "Ga#6": "-0.472 -0.242 -2.820"}, "largest_force_left_eV/Å": 0.007}, "electrons_in_r²SCAN": {"net_spin_μB": 0, "least_gap_within_one_spin_at_the_k_point_eV": 1.86, "energies_of_other_net_spins_above_it_unrelaxed_eV": {"2 μB": 2.14}}, "top_of_the_host's_phonon_bands_in_r²SCAN": "742 cm⁻¹, from the force constants of a perfect cell of 156 sites. Those lack the long-range field of the longest longitudinal optical waves, which may lie higher, or in a gap. Without that field a gap among the optical bands can also close, and a mode in it then isn't listed.", "local_modes": [{"r²SCAN_wavenumber_cm⁻¹": 1055, "degeneracy": 1, "lies": "42% above the host's phonon bands", "motion": "It mainly stretches N#2–N#1.", "shares_of_its_kinetic_energy": {"N#2": 0.55, "N#1": 0.44}, "moves_for_a_longest_of_1": {"N#1": "0.65 0.17 0.60", "N#2": "-0.59 -0.29 -0.75"}, "changes_of_bonds_with_those_moves": {"N#1–N#2": 1.89, "N#1–Ga#3": -0.4, "N#1–Sn#5": -0.47}, "direction_of_N#1's_move": "48° from the c axis", "isotopes_in_r²SCAN": [{"change": "¹⁵N in place of ¹⁴N at N#1", "wavenumber_cm⁻¹": 1040, "shift_cm⁻¹": -15.5}, {"change": "¹⁵N in place of ¹⁴N at N#2", "wavenumber_cm⁻¹": 1036, "shift_cm⁻¹": -19.2}], "by_method_cm⁻¹": {"r²SCAN": 1055, "HSE06": 1112, "PBEsol": 1065, "RPBE": 1044}, "methods'_range_as_%_of_their_mean": 6.3}, {"r²SCAN_wavenumber_cm⁻¹": 888, "degeneracy": 1, "lies": "20% above the host's phonon bands", "motion": "It's mostly a motion of other atoms, with under a tenth of its kinetic energy on N#1.", "shares_of_its_kinetic_energy": {"N#2": 0.89, "Ga#6": 0.03}, "moves_for_a_longest_of_1": {"N#1": "-0.11 0.02 0.01", "N#2": "0.62 0.36 -0.70", "Ga#6": "-0.03 -0.01 0.08"}, "changes_of_bonds_with_those_moves": {"N#1–Ga#3": 0.1}, "isotopes_in_r²SCAN": [{"change": "¹⁵N in place of ¹⁴N at N#2", "wavenumber_cm⁻¹": 862, "shift_cm⁻¹": -26.4}], "by_method_cm⁻¹": {"r²SCAN": 888, "HSE06": 895, "PBEsol": 869, "RPBE": 854}, "methods'_range_as_%_of_their_mean": 4.7}, {"r²SCAN_wavenumber_cm⁻¹": 811, "degeneracy": 1, "lies": "9% above the host's phonon bands", "shares_of_its_kinetic_energy": {"N#1": 0.78, "Ga#3": 0.04, "Ga#4": 0.03}, "moves_for_a_longest_of_1": {"N#1": "0.45 -0.89 -0.12", "N#2": "0.12 -0.01 0.01", "Ga#3": "-0.07 0.07 0.01", "Ga#4": "-0.03 0.09 -0.01"}, "changes_of_bonds_with_those_moves": {"N#1–N#2": -0.12, "N#1–Ga#3": -1.01, "N#1–Ga#4": 1.04, "N#1–Sn#5": 0.11}, "direction_of_N#1's_move": "83° from the c axis", "isotopes_in_r²SCAN": [{"change": "¹⁵N in place of ¹⁴N at N#1", "wavenumber_cm⁻¹": 790, "shift_cm⁻¹": -21.0}], "by_method_cm⁻¹": {"r²SCAN": 811, "HSE06": 816, "PBEsol": 782, "RPBE": 783}, "methods'_range_as_%_of_their_mean": 4.2}, {"r²SCAN_wavenumber_cm⁻¹": 488, "degeneracy": 1, "lies": "in the gap between the host's phonon bands, from 342 to 538 cm⁻¹", "shares_of_its_kinetic_energy": {"N#1": 0.64, "N#2": 0.08, "Ga#4": 0.06, "Ga#3": 0.05}, "moves_for_a_longest_of_1": {"N#1": "0.78 0.49 -0.38", "N#2": "0.24 0.16 0.21", "Ga#3": "-0.12 0.05 0.01", "Ga#4": "-0.01 -0.14 0.02", "Ga#6": "0.01 0.00 -0.06"}, "changes_of_bonds_with_those_moves": {"N#1–Ga#3": -0.42, "N#1–Ga#4": -0.48, "N#1–Sn#5": 0.56}, "direction_of_N#1's_move": "68° from the c axis", "isotopes_in_r²SCAN": [{"change": "¹⁵N in place of ¹⁴N at N#1", "wavenumber_cm⁻¹": 477, "shift_cm⁻¹": -10.6}]}, {"r²SCAN_wavenumber_cm⁻¹": 443, "degeneracy": 1, "lies": "in the gap between the host's phonon bands, from 342 to 538 cm⁻¹", "shares_of_its_kinetic_energy": {"N#1": 0.51, "N#2": 0.19, "Ga#6": 0.12}, "moves_for_a_longest_of_1": {"N#1": "-0.07 0.00 -1.00", "N#2": "-0.40 -0.18 -0.43", "Ga#3": "0.03 -0.03 0.06", "Ga#6": "0.02 0.02 0.22"}, "changes_of_bonds_with_those_moves": {"N#1–N#2": -0.15, "N#1–Sn#5": 1.01}, "direction_of_N#1's_move": "4° from the c axis", "isotopes_in_r²SCAN": [{"change": "¹⁵N in place of ¹⁴N at N#1", "wavenumber_cm⁻¹": 435, "shift_cm⁻¹": -8.0}]}], "light_atoms_in_r²SCAN": [{"atom": "N#1", "neighbours_Å": {"N#2": 1.452, "Ga#3": 1.861, "Ga#4": 1.877, "Sn#5": 2.24}, "principal_axes": [{"axis": "0.83 -0.25 0.50", "force_constant_eV/Å²": 32.0, "own_wavenumber_cm⁻¹": 788, "quartiles_cm⁻¹": [440, 810, 1060]}, {"axis": "0.02 -0.89 -0.46", "force_constant_eV/Å²": 28.4, "own_wavenumber_cm⁻¹": 743, "quartiles_cm⁻¹": [560, 810, 810]}, {"axis": "-0.56 -0.39 0.73", "force_constant_eV/Å²": 12.2, "own_wavenumber_cm⁻¹": 486, "quartiles_cm⁻¹": [440, 490, 490]}]}], "bonds_by_method_Å": {"N#1–N#2": {"r²SCAN": 1.452, "HSE06": 1.44, "PBEsol": 1.439, "RPBE": 1.455}}, "host_crystal": {"primitive_cell_Å": ["3.1839 0.0000 0.0000", "-1.5920 2.7574 0.0000", "0.0000 0.0000 5.1846"], "supercell_matrices": {"72 sites": [[-2, 1, 1], [2, -1, 1], [3, 3, 1]]}}, "run_times": ["r²SCAN relaxation, force constants and local modes, in VASP, in the small cell (73 atoms): 3,205 s on 16 vCPUs (Intel Xeon).", "HSE06 relaxation and displacements, in VASP, in the small cell (73 atoms): 3,241 s on 32 vCPUs (Intel Xeon).", "PBEsol relaxation and displacements, in VASP, in the small cell (73 atoms): 939 s on 16 vCPUs (AMD EPYC).", "RPBE relaxation and displacements, in VASP, in the small cell (73 atoms): 556 s on 16 vCPUs (Intel Xeon).", "r²SCAN single point at another spin, in VASP, in the small cell (73 atoms): 224 s on 16 vCPUs (AMD EPYC)."]}